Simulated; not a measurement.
{"formula": "Nb2Ni9Ag", "space_group": "P4/mmm", "property": "magnetic ground state among collinear orders", "method": {"name": "r²SCAN", "program": "dft", "known_error": "On metals of V to Ni other than oxides and halides in our tests, it told rightly whether a magnet has a net moment or is an antiferromagnet in 82 of 96, made strong magnets' net moments 14% too large on average, and gave moments to 13 of 22 that have no magnetic order. Its competing phases and elements may have used any of our builds. Put on one zero, their energies agreed within 0.13 meV per atom in nine of ten, but about one magnetic run in fifty ended in another state."}, "notes": ["The moments are spins alone, and a site's is that within a sphere whose radius is about 0.4 of its atom's shortest bond.", "A label such as Ni1 counts that element's sites, in the structure's order.", "Plain r²SCAN's moments in the antiferromagnetic metals that we tested were about right where the measured ones are large, but 1 to 2 μB too high where those are about 2 μB or less. Plain r²SCAN also gives moments, small or large, to many metals that have no magnetic order."], "caution": "Some of these results are doubtful; see the notes after them.", "structure": {"cell": {"a": 3.641, "c": 10.911}, "sites": [["Nb", "2g", 0, 0, 0.3279], ["Ni", "1c", 0.5, 0.5, 0], ["Ni", "2e", 0, 0.5, 0.5], ["Ni", "2h", 0.5, 0.5, 0.3375], ["Ni", "4i", 0, 0.5, 0.1725], ["Ag", "1a", 0, 0, 0]], "relaxed_in": "r²SCAN", "starting_structure": "a guess, made by putting other elements into a known structure and scaling its cell"}, "values": {"magnetic_order": "antiferromagnetic", "kind_of_order_is_decided_in_this_method": true, "net_moment_μB_per_formula_unit": 0.0, "site_moments_μB": {"Ni1": [0.34, -0.34]}, "list_of_orders": [{"order": "the ground state's order (spins opposed in all of the Ni1–Ni1 pairs at 3.64 Å and all at 10.91 Å)", "energy_meV_per_magnetic_atom": -4.9}, {"order": "spins opposed in all of the Ni1–Ni1 pairs at 3.64 Å and none at 10.91 Å", "energy_meV_per_magnetic_atom": -4.7}, {"order": "no moments", "energy_meV_per_magnetic_atom": 0}]}, "ground_state": {"method": "r²SCAN", "program": "dft", "energy_above_hull_meV_per_atom": 78}, "notes_on_the_results": {"notes": ["By their coarse meshes of k-points, the list's energies can be several meV off.", "Spins are opposed in all of the Ni1–Ni1 pairs at 3.64 Å and in none at 5.15 Å. The spins form alternating (111) layers, 2.5 Å apart. Only some starts reach its moments, and DFT often gives such a metal moments that the real one lacks, so this one's may not be real.", "This is the lowest state found from eight collinear starts. The list's distances and energies, per magnetic atom, are from rougher runs with fewer k-points, on the structure relaxed from parallel spins. With the full k-points, and relaxed only where that promised a gain, this state lies 5.6 meV per magnetic atom below the state without moments. Relaxing this order promised next to no gain, so its structure is the one to which the parallel start relaxed. The atoms that count as magnetic here are 1/9 of the Ni."]}}